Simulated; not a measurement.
{"film": "amorphous In–Ga–Zn oxide (In:Ga:Zn = 1:2:1)", "defect": "a doubly ionised oxygen vacancy", "series": "Oxygen vacancies in whole cells of amorphous In–Ga–Zn oxides, from film to film", "method": "Plane-wave PAW DFT in our DFT code, at the one k-point (¼, ¼, ¼) and at the film's own fixed lattice. r²SCAN found the structures, with the middle of a smooth cutoff at 330 eV in the searches and then at 540 eV. HSE06, DD-PBE0 and HISS are single points at those structures, at 510 eV. DD-PBE0 has 1/ε∞ = 0.287 of exact exchange, by the film's calculated ε∞, and HISS is a double range-separated hybrid. An even number of electrons was relaxed without spin, and then tested for a lower magnetic state in r²SCAN, but not in the hybrids. \"HSE06, relaxed\" has each structure converged again in HSE06. The search alone was at the k-point (½, ½, ½). A site is named by the metals about its O in the perfect film. A vacancy's site is the O's place that is left over when all O are matched to those by the least movement. The vacancy was relaxed at every O, and again with each near O halfway into it. Further starts came from a learned potential, which relaxed nine hard shakes at every O, and annealed the 16 lowest sites for 16 ps at up to 900 K. The neutral vacancy was relaxed at every O and about the lowest ionised forms, with metals drawn together, but had no anneal of its own, which may raise the level. A neutral form counts only if it keeps its electrons, though one that gives them to the conduction band may lie lower. A minimum or a hop wasn't kept if its atoms that move over 0.5 Å (16 or more, for a neutral form) form a chain across the cell, and so join their own images. A glass can relax for good when it's disturbed. So at low or limiting minima the defect was undone and the film relaxed, and any gain of over 0.05 eV was added back there, and at each minimum that is nearer to that film than to the first. That test can miss a gain, so a low site may still owe some of its depth to one. It can also find a gain that a form hadn't taken, which puts that form too high. A vacancy's O was put back in its own place and in other holes, 24 of them for the lowest sites. Hops between those minima were then tried in rounds, the likeliest to carry the flow first, by nudged elastic bands, and each saddle was converged and relaxed down both sides. It gets the lesser of their gains, and lies no lower than either. A converged elastic band also joins its own ends, at its top, and a low one that failed to was run longer, with twice the images. A band can step over a narrow saddle or a gain, or pass through a minimum or a hop that spans the cell, and so may join its ends too low. A minimum's chain across the cell was counted from the first film. But once the search had ended, up to two refused minima of charge +2 were tested further, if they lay over 0.05 eV under the lowest and had no chain as counted from a film that had relaxed for good. Each was kept if it stayed that low after more tests for a gain, and also after allowing for its change against plain vacancies in a cell four times as large. A gain that those tests found was also added back at any kept minimum that is nearer to its film than to every earlier one. The long-range barrier is the top of the lowest way that was found from a site to its own periodic image, over the cell's lowest site, without the zero-point energy. The diffusivity D is that of one defect in equilibrium on the whole periodic network, as the mean of three axes. The search aims at the lowest way in any direction, so D is often that of one channel, which repeats from cell to cell. Rates are from harmonic transition-state theory with quantum modes and no thermal expansion, times Skodje and Truhlar's tunnelling factor for a parabolic barrier. A prefactor is one saddle's rate divided by exp(−barrier/kT), so it includes the zero-point energy, which the barrier leaves out. Every method's rate has r²SCAN's prefactor, in which any other mode within 15 cm⁻¹ of zero counts as 15. The modes are the whole cell's, at the search's settings. A site's share of the time includes its vibrations' free energy, and a rate from the lowest site counts only for that site's share. Only the sites and saddles that matter most were converged at 540 eV, and have their own hybrids and modes. The rest keep the search's energies, moved as those moved on average, though a hybrid can reorder them by a few tenths of an eV. A linear fit of ours, of the hybrids' energies to interatomic distances, then picked any further minima of charge +2 that a hybrid might put under the lowest, and up to three of those were converged too. One was passed over if it lay in another relaxed film, or if its own or a neighbour's undoing showed a gain in r²SCAN, or by that fit one of over half its depth in a hybrid. No value is the fit's. It also picked saddles to converge, where their assumed heights made a hybrid's way across seem too low or too high. A step's free energy is never taken as lower than that of either end. Where unconverged minima more than halved D in that way, the weightiest were converged too. A missed hop would make D too low, and a missed deeper site too high. A real film also has rarer and deeper sites than one cell, and other defects that trap, so fewer defects should move more slowly there. A formation energy has the Fermi level at the same method's conduction edge, with the atoms at rest, counts O from ½O₂ and H from ½H₂, and has Kumagai and Oba's correction for a charge's images, as the mean over the cell's converged structures at that charge. The level is the Fermi level at which the lowest forms that were found at the two charges tie, wherever they lie in the cell. It's counted from that edge, so one in the gap is negative. D is the vacancy's, as the net flow of O that it carries, and not a tracer's. D at the edge is for the Fermi level at the conduction edge, if the ionised vacancy freely becomes the cell's lowest neutral one, which is assumed not to move. That one's hops would raise it, and a lower neutral form would lower it. It leaves out the charge +1, and the change in vibrations between those two. In, Ga and Zn count as bonded to O within 2.65, 2.35 and 2.5 Å, and to H within 2.45, 2.2 and 2.25. A bond to O is broken or made if it passes that by 0.15 Å on both sides.", "film's_making": "The film is modelled by 8 cubic, periodic and stoichiometric cells of 171 atoms, with no surface and no hydrogen of their own. A learned potential cooled each from a melt, at 10 K/ps from 1,900 to 700 K, at no pressure. r²SCAN relaxed the cells to zero pressure, though a cube keeps a shear stress of about 1 GPa, and aged them: it put a vacancy (neutral, and +2) or a proton at each O, or a hydride beside each metal atom, relaxed, undid that and relaxed again, and kept any form that was over 0.04 eV lower with no O–O or metal–metal bond. A wider search can still find lower ones. A sputtered or ALD film isn't made so, and its structure may differ.", "known_errors": "An ionised vacancy's change fills much of so small a cell, so one cell's figures are rough. In six cells of different compositions, r²SCAN's search went on with more starts at every O, about 65% more hops and a longer anneal at 1,000 K. That found a lower way across in three, by 0.10 to 0.32 eV, and moved the barrier by 0.13 eV (root mean square; 9%) and D at 300 °C by 0.9 of a decade. In 12 cells the lowest site and the two weightiest saddles were converged again in a cell eight times as large, in r²SCAN at the lower cutoff and with no new search. The heights of 19 saddles moved by 0.27 eV (root mean square; 19% of the mean barrier), and by up to 0.8, while 5 didn't converge. None of those cells was of lowered density. A minimum that is nearer to several relaxed films than to the first takes the greatest of their gains, which may be too much. At the search's own sites every method takes r²SCAN's gain, which the lowest has in about a third of the cells. Some of a site's depth in a hybrid may be a gain of the film's that r²SCAN lacks. The remaining tests were of single hops in such films. At the full cutoff and with opposite finite differences, 12 hops' r²SCAN prefactors moved by 0.08 of a decade (root mean square; 20%), but the harmonic approximation itself wasn't tested. At the same structures, 31 r²SCAN barriers differed in VASP by 0.05 eV (root mean square; 6%). Against the RPA at the same structures, 36 barriers of defects with H were on average 12% lower in r²SCAN, and 7 to 8% in HSE06 and DD-PBE0, while HISS's scattered by 12%. For 24 of bare vacancies, the root mean square difference was 5% in HSE06 and DD-PBE0, 10% in r²SCAN and 14% in HISS.", "lab_check": "We found no measured barrier or rate that is known to be this defect's, so these values are unchecked. Models of films' anneals and transistors' drift that were built on like calculations have missed their tests against measurements.", "cell": {"name": "cell 6", "atoms": "In18 Ga36 Zn18 O99", "side_Å": 13.02, "film's_density_g/cm³": 5.66, "defects_per_cm³": "5e+20"}, "search": "737 relaxations and 630 tried hops gave 502 minima and 266 saddles that were kept. Of those, 6 sites and 16 tops were converged at 540 eV and kept, which in r²SCAN at 300 °C have 99% of the defect's time and 70% of the resistance. The main ones are given.", "lowest_sites": [{"site": "O 86 (InGa2)", "film's_change": {"furthest_move": "In by 1.71 Å", "move_over_0.5_Å": "3 In, 11 O, 6 Ga and 4 Zn", "bonds_broken": "4 In–O, 4 Ga–O and 5 Zn–O", "bonds_made": "5 In–O, 8 Ga–O and 4 Zn–O"}, "over_the_lowest_eV": {"r²SCAN": 0.0, "HSE06": 0.08, "DD-PBE0": 0.15, "HISS": 0.35, "HSE06, relaxed": 0.08}, "share_of_the_defect's_time_in_r²SCAN": {"100 °C": "79%", "400 °C": "35%"}}, {"site": "O 91 (In3Zn)", "film's_change": {"furthest_move": "Ga by 1.38 Å", "move_over_0.5_Å": "4 Ga, 2 Zn, 6 O and 3 In", "bonds_broken": "1 In–O, 5 Ga–O and 3 Zn–O", "bonds_made": "5 In–O, 5 Ga–O and 2 Zn–O"}, "over_the_lowest_eV": {"r²SCAN": 0.04, "HSE06": 0.0, "DD-PBE0": 0.0, "HISS": 0.0, "HSE06, relaxed": 0.0}, "share_of_the_defect's_time_in_r²SCAN": {"100 °C": "3%", "400 °C": "4%"}}, {"site": "O 143 (InGa2)", "film's_change": {"furthest_move": "O by 1.35 Å", "move_over_0.5_Å": "6 O, 2 Ga and 2 Zn", "bonds_broken": "2 In–O, 2 Ga–O and 4 Zn–O", "bonds_made": "4 In–O, 2 Ga–O and 4 Zn–O"}, "over_the_lowest_eV": {"r²SCAN": 0.16, "HSE06": 0.32, "DD-PBE0": 0.4, "HISS": 0.57, "HSE06, relaxed": 0.22}, "share_of_the_defect's_time_in_r²SCAN": {"100 °C": "10%", "400 °C": "40%"}, "notes": ["Converging it again in HSE06 moved an atom by 0.7 Å, to the same structure as another site, so the two count once in relaxed HSE06."]}], "lowest_way_across_in_r²SCAN": {"steps": 11, "sites": "O 107 (InGa2), O 140 (InGa2), O 91 (In3Zn), O 73 (In3), O 86 (InGa2), O 107 (InGa2)"}, "limiting_steps": [{"step": "O moves into the vacancy", "top": "a saddle", "sites": ["In3Zn", "InGa2"], "O_moves_Å": 1.99, "film's_change": {"furthest_move": "O by 1.99 Å", "move_over_0.5_Å": "4 O, 2 In and 1 Zn", "bonds_broken": "3 In–O, 1 Ga–O and 1 Zn–O", "bonds_made": "2 In–O, 1 Ga–O and 1 Zn–O"}, "moving_O's_metals": "In at 2.13 Å (6 O), In at 2.14 Å (5 O), In at 2.29 Å (6 O)", "atoms_within_3.5_Å_of_the_moving_O_xyz": "O 0.00 0.00 0.00; In 0.55 1.11 -1.74; In -1.57 -0.37 1.41; In -0.15 -2.13 -0.81; Ga 1.73 1.46 0.84; O 0.37 2.56 -0.07; O 1.23 -0.98 -2.19; O 1.66 -2.15 0.28; O 0.05 -0.53 2.76; O -2.02 -2.02 0.24; Ga 2.54 -1.03 -0.89; Ga 1.41 -1.55 2.01; O 2.70 0.86 -0.73; O -2.25 1.57 1.40; O 2.57 0.04 1.81; Ga -1.30 2.94 0.62", "imaginary_wavenumber_cm⁻¹": 95, "over_the_lowest_site_eV": {"r²SCAN": 1.29, "HSE06": 1.3, "DD-PBE0": 1.33, "HISS": 1.43, "HSE06, relaxed": 1.29}, "prefactor_from_r²SCAN's_lowest_site_THz": {"100 °C": 1.0, "200 °C": 1.2, "300 °C": 1.3, "400 °C": 1.4}, "share_of_the_network's_resistance_in_r²SCAN": {"100 °C": "67%", "400 °C": "24%"}}, {"step": "O moves into the vacancy", "top": "a saddle", "sites": ["In3Zn", "InGa2"], "O_moves_Å": 2.63, "film's_change": {"furthest_move": "O by 2.63 Å", "move_over_0.5_Å": "5 O, 1 Ga and 2 In", "bonds_broken": "1 In–O, 4 Ga–O and 1 Zn–O", "bonds_made": "1 In–O, 2 Ga–O and 1 Zn–O"}, "moving_O's_metals": "Ga at 1.97 Å (5 O), In at 2.05 Å (5 O)", "atoms_within_3.5_Å_of_the_moving_O_xyz": "O 0.00 0.00 0.00; Ga 0.31 1.22 1.51; In 1.94 -0.20 -0.64; O 2.13 0.30 1.47; O -0.72 2.51 0.55; Ga -0.93 2.22 -1.24; Zn -0.94 -2.69 -0.43; O -0.43 0.18 2.86; In 0.24 -1.69 2.50; O -1.66 0.94 -2.38; O 1.36 -0.55 -2.72; Ga -0.34 0.00 -3.25; O 0.15 -3.16 1.13", "imaginary_wavenumber_cm⁻¹": 121, "over_the_lowest_site_eV": {"r²SCAN": 1.41, "HSE06": 1.31, "DD-PBE0": 1.31, "HISS": 1.31, "HSE06, relaxed": 1.3}, "prefactor_from_r²SCAN's_lowest_site_THz": {"100 °C": 3.9, "200 °C": 5.9, "300 °C": 7.4, "400 °C": 8.5}, "share_of_the_network's_resistance_in_r²SCAN": {"100 °C": "6%", "400 °C": "17%"}}, {"step": "O moves into the vacancy", "top": "a saddle", "sites": ["InGa2", "InGa2"], "O_moves_Å": 2.07, "film's_change": {"furthest_move": "O by 2.07 Å", "move_over_0.5_Å": "4 O and 1 Ga", "bonds_broken": "2 Ga–O and 1 Zn–O", "bonds_made": "2 Ga–O and 2 Zn–O"}, "moving_O's_metals": "Ga at 1.80 Å (4 O), In at 1.99 Å (5 O)", "atoms_within_3.5_Å_of_the_moving_O_xyz": "O 0.00 0.00 0.00; Ga 0.42 -0.71 -1.60; In -0.65 -0.43 1.83; O 0.68 0.99 -2.30; O 1.39 -1.03 2.29; Ga 0.40 2.58 -1.35; O -1.23 -1.28 -2.37; O 1.77 -2.47 -0.21; O 3.00 -0.03 -0.88; O 1.84 2.22 1.30; Ga 0.13 2.67 1.76; In 2.96 -1.07 0.89; O -2.60 0.62 1.94; O -0.36 1.37 2.99; O -0.59 3.29 0.15", "imaginary_wavenumber_cm⁻¹": 39, "over_the_lowest_site_eV": {"r²SCAN": 1.31, "HSE06": 1.43, "DD-PBE0": 1.48, "HISS": 1.65, "HSE06, relaxed": 1.44}, "prefactor_from_r²SCAN's_lowest_site_THz": {"100 °C": 4.9, "200 °C": 5.3, "300 °C": 5.6, "400 °C": 5.8}, "share_of_the_network's_resistance_in_r²SCAN": {"100 °C": "4%", "400 °C": "6%"}, "sets_the_barrier_in": ["r²SCAN"]}, {"step": "the film rearranges about the defect", "top": "a saddle", "sites": ["In2GaZn"], "O_moves_Å": 1.05, "film's_change": {"furthest_move": "Zn by 1.08 Å", "move_over_0.5_Å": "1 Zn, 2 O and 1 Ga", "bonds_broken": "1 Zn–O", "bonds_made": "2 In–O and 2 Zn–O"}, "moving_O's_metals": "Ga at 1.83 Å (4 O), Zn at 1.95 Å (4 O), Zn at 1.99 Å (4 O)", "atoms_within_3.5_Å_of_the_moving_O_xyz": "O 0.00 0.00 0.00; Ga 0.56 1.74 -0.02; Zn 0.26 -0.70 -1.80; Zn -0.20 -0.58 1.89; O -0.81 2.42 1.03; Zn -2.51 -1.12 0.21; O 1.08 -2.40 -1.03; O 0.99 -2.14 1.63; O 2.35 1.76 0.68; O -1.50 1.13 -2.40; In 2.60 -1.85 0.29; O -2.17 -0.77 2.28; O 1.05 2.70 -1.56; Zn -0.14 -3.37 0.58; O 0.95 0.03 3.35; O -1.92 -2.87 -0.40; O 1.39 0.01 -3.19", "imaginary_wavenumber_cm⁻¹": 86, "over_the_lowest_site_eV": {"r²SCAN": 1.42, "HSE06": 1.38, "DD-PBE0": 1.42, "HISS": 1.4, "HSE06, relaxed": 1.36}, "prefactor_from_r²SCAN's_lowest_site_THz": {"100 °C": 17.0, "200 °C": 22.0, "300 °C": 25.0, "400 °C": 27.0}, "share_of_the_network's_resistance_in_r²SCAN": {"100 °C": "3%", "400 °C": "6%"}, "sets_the_barrier_in": ["HSE06", "HSE06, relaxed"]}, {"step": "the film rearranges about the defect", "top": "a saddle", "sites": ["In2GaZn"], "O_moves_Å": 1.39, "film's_change": {"furthest_move": "O by 1.39 Å", "move_over_0.5_Å": "2 O and 2 Ga", "bonds_broken": "1 In–O and 3 Ga–O", "bonds_made": "3 Ga–O"}, "moving_O's_metals": "Ga at 1.90 Å (5 O), In at 2.06 Å (5 O), Zn at 2.23 Å (5 O)", "atoms_within_3.5_Å_of_the_moving_O_xyz": "O 0.00 0.00 0.00; Ga -0.76 1.62 -0.65; In 1.92 -0.75 0.09; Zn -0.50 -2.11 -0.52; Ga 0.44 0.97 2.14; O -0.55 2.19 1.13; O 0.68 -2.15 1.22; O -1.73 0.61 -2.03; O 2.23 0.29 1.90; O 0.67 2.47 -1.64; O 0.16 -1.79 -2.48; O 2.95 0.44 -1.27; Ga -0.66 -0.33 -3.16; O -0.51 -0.14 3.25; O -2.42 -2.21 -0.45; O -3.31 0.34 0.49", "imaginary_wavenumber_cm⁻¹": 72, "over_the_lowest_site_eV": {"r²SCAN": 1.27, "HSE06": 1.35, "DD-PBE0": 1.42, "HISS": 1.61, "HSE06, relaxed": 1.34}, "prefactor_from_r²SCAN's_lowest_site_THz": {"100 °C": 9.3, "200 °C": 9.1, "300 °C": 9.0, "400 °C": 8.9}, "share_of_the_network's_resistance_in_r²SCAN": {"100 °C": "0%", "400 °C": "1%"}, "sets_the_barrier_in": ["DD-PBE0", "HISS"]}], "long-range_barrier_eV": {"r²SCAN": 1.31, "HSE06": 1.38, "DD-PBE0": 1.42, "HISS": 1.61, "HSE06, relaxed": 1.36}, "its_range_across_methods": {"eV": 0.3, "percent_of_their_mean": 21}, "that_barrier_plus_the_lowest_site's_formation_energy_eV": {"r²SCAN": 3.34, "HSE06": 3.66, "DD-PBE0": 4.64, "HISS": 4.94, "HSE06, relaxed": 3.72}, "plainly_relaxed_vacancies_over_the_lowest_site_in_r²SCAN_eV": {"least": 0.38, "median": 1.89}, "level_(+2/0)_between_the_lowest_forms,_from_the_conduction_edge_eV": {"r²SCAN": 0.33, "HSE06": 0.08, "DD-PBE0": -0.35, "HISS": -0.25, "HSE06, relaxed": -0.1}, "diffusivity": {"100 °C": {"log10_of_D_in_cm²/s": {"r²SCAN": -19.7, "DD-PBE0": -20.0, "HISS": -22.1}, "range_in_decades": 3.0, "log10_of_D_at_the_edge": {"r²SCAN": -19.7, "HSE06": -19.2, "DD-PBE0": -29.1, "HISS": -28.7, "HSE06, relaxed": -21.6}}, "200 °C": {"log10_of_D_in_cm²/s": {"r²SCAN": -15.9, "HSE06": -15.4, "DD-PBE0": -15.9, "HISS": -17.6, "HSE06, relaxed": -15.4}, "range_in_decades": 2.2, "log10_of_D_at_the_edge": {"r²SCAN": -15.9, "HSE06": -15.4, "DD-PBE0": -23.1, "HISS": -22.7, "HSE06, relaxed": -17.1}}, "300 °C": {"log10_of_D_in_cm²/s": {"r²SCAN": -13.5, "DD-PBE0": -13.3, "HISS": -14.6, "HSE06, relaxed": -12.9}, "range_in_decades": 1.7, "log10_of_D_at_the_edge": {"r²SCAN": -13.5}}, "400 °C": {"log10_of_D_in_cm²/s": {"r²SCAN": -11.8, "HSE06": -11.3, "DD-PBE0": -11.5, "HISS": -12.5, "HSE06, relaxed": -11.2}, "range_in_decades": 1.3, "log10_of_D_at_the_edge": {"r²SCAN": -11.8, "HSE06": -11.3, "DD-PBE0": -16.3, "HISS": -16.0, "HSE06, relaxed": -12.3}}}, "Arrhenius_fit_of_D": {"activation_energy_eV": {"r²SCAN": 1.31, "HSE06": 1.3, "DD-PBE0": 1.4, "HISS": 1.6, "HSE06, relaxed": 1.31}, "log10_of_D0_in_cm²/s": {"r²SCAN": -2.0, "HSE06": -1.5, "DD-PBE0": -1.0, "HISS": -0.5, "HSE06, relaxed": -1.4}}, "notes": ["The defect was undone at 39 minima of charge +2, and the film gained under 0.05 eV at each."], "run_times": ["rough r²SCAN relaxations of a search, in our DFT code, 136 runs (171 atoms): 51 to 918 s each on 4 vCPUs (AMD EPYC, Intel Xeon).", "rough r²SCAN searches for saddles, from guesses or nudged elastic bands, with their descents, in our DFT code, 268 runs (170 atoms): 95 to 5,889 s each on 4 vCPUs (AMD EPYC, Intel Xeon).", "r²SCAN relaxation and single point, in our DFT code, 6 runs (170 atoms): 155 to 994 s each on 8 vCPUs (AMD EPYC, Intel Xeon).", "single points in HSE06, DD-PBE0, HISS, with the search for lower states, in our DFT code, 20 runs (170 atoms): 39 to 64 s each on one H100.", "HSE06 relaxation and single point, in our DFT code, 5 runs (170 atoms): 24 to 34 s each on one H100.", "the whole cell's rough r²SCAN force constants, by finite differences, in our DFT code, 11 runs (170 atoms): 7,101 to 14,047 s each on 4 vCPUs (AMD EPYC, Intel Xeon).", "single points in HSE06, DD-PBE0, HISS, with the search for lower states, in our DFT code, 2 runs (170 atoms): 959 to 965 s each on 16 vCPUs (Intel Xeon).", "HSE06 relaxation and single point, in our DFT code (170 atoms): 361 s on 16 vCPUs (AMD EPYC).", "r²SCAN saddle search and single point, in our DFT code, 16 runs (170 atoms): 201 to 694 s each on 8 vCPUs (AMD EPYC, Intel Xeon).", "HSE06 saddle search and single point, in our DFT code, 16 runs (170 atoms): 30 to 46 s each on one H100.", "the whole cell's rough r²SCAN force constants, by finite differences, in our DFT code, 11 runs (170 atoms): 134 to 204 s each on one H100.", "the molecule O₂ in each method, in our DFT code (2 atoms): 88 s on one H200."]}